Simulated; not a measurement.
{"formula": "Rb3TaF7", "space_group": "Cm", "property": "effective masses", "method": {"name": "r²SCAN without spin–orbit coupling or phonons, as the bare bands' conductivity masses, averaged over each edge's carriers at 300 K", "program": "The DFT code and BoltzTraP2 26.3.1"}, "notes": ["A carrier's mass is the harmonic mean over directions.", "The distance to the next band is the least at one k-point, among the states within 0.1 eV of the edge.", "A density-of-states mass is that of one band with both spins which would hold as many carriers.", "Spin–orbit coupling on its heavy atoms can change the masses markedly.", "The moments are held in their order, which a real crystal may have lost at 300 K. Another order, even of nearly the same energy, can halve or double a heavy mass.", "Values are capped at 50 mₑ. A heavier mass is only rough, and the interpolation's noise can make it far too light.", "Coordinates of k are in the reciprocal axes of the conventional cell.", "The remaining notes are on the crystal's structure and ground state.", "The magnetic orders were compared without spin–orbit coupling, which is strong on Ta, and can change which is lowest.", "r²SCAN can choose the wrong magnetic order, or give one to a crystal that really has none."], "caution": "Some of these results are doubtful; see the notes after them.", "structure": {"cell": {"a": 8.743, "b": 8.682, "c": 6.802, "beta": 123.88}, "sites": [["Rb", "2a", 0, 0, 0], ["Rb", "4b", 0.0068, 0.2644, 0.5024], ["Ta", "2a", 0.458, 0, 0.9628], ["F", "2a", 0.1711, 0, 0.7462], ["F", "2a", 0.3631, 0, 0.1765], ["F", "2a", 0.6297, 0, 0.8505], ["F", "4b", 0.1433, 0.3468, 0.2077], ["F", "4b", 0.3858, 0.2108, 0.8025]], "relaxed_in": "r²SCAN", "starting_structure": "a guess, made by putting other elements into a known structure and scaling its cell"}, "values": {"electron_mass_mₑ": "over 50", "electron_masses_by_direction_mₑ": {"at 2° from the normal to the ab plane": "over 50", "along b": "over 50", "at 2° from a": "over 50"}, "electron_density_of_states_mass_mₑ": 21, "effective_density_of_conduction_states_at_300_K_per_cm3": 2.4e+21, "conduction_bottom_at": "zone-boundary point k = (0, 0, 0.5)", "distance_to_the_next_conduction_band_of_its_spin_eV": 0.19, "distance_to_the_conduction_bottom_of_the_other_spin_eV": 0.21, "hole_mass_mₑ": 33, "hole_masses_by_direction_mₑ": {"at 15° from c": 22, "along b": 36, "at 15° from the normal to the bc plane": "over 50"}, "hole_density_of_states_mass_mₑ": 14, "effective_density_of_valence_states_at_300_K_per_cm3": 1.3e+21, "valence_top_at": "zone-boundary point k = (0.5, 0.5, −0.5)", "distance_to_the_next_valence_band_of_its_spin_eV": "over 3", "distance_to_the_valence_top_of_the_other_spin_eV": "over 3"}, "ground_state": {"method": "r²SCAN", "program": "dft", "energy_above_hull_meV_per_atom": 86, "magnetic_order": "ferromagnetic", "kind_of_order_is_decided_in_this_method": false}, "notes_on_the_results": {"notes": ["Electrons, whose edge lies at the zone-boundary point k = (0, 0, 0.5): 130 mₑ at 2° from the normal to the ab plane, 200 along b and 960 at 2° from a, with a harmonic mean of 220. Their density-of-states mass, that of one band with both spins which would hold as many carriers as all their valleys do, is 20.9 mₑ. At the edge's own wavevector, the next band of its spin lies 1.34 eV higher. Among the states within 0.1 eV of the edge, that vertical distance falls to about 0.19 eV. The other spin's edge lies about 0.21 eV higher.", "Holes, whose edge lies at the zone-boundary point k = (0.5, 0.5, −0.5): 21.7 mₑ at 15° from c, 35.6 along b and 57 at 15° from the normal to the bc plane, with a harmonic mean of 32.8. Their density-of-states mass, that of one band with both spins which would hold as many carriers as all their valleys do, is 13.8 mₑ. At the edge's own wavevector, the next band of its spin lies 5.74 eV lower. Among the states within 0.1 eV of the edge, that vertical distance falls to about 5.63 eV. The other spin's edge lies about 5.69 eV lower.", "HSE06 puts the conduction bottom at Γ, so the electrons' masses may differ from these.", "The gap of these bands, 0.74 eV, is well under HSE06's, 1.87, so their edges may be other states than the real ones, or have other shapes.", "The remaining notes are on the crystal's structure and ground state.", "The magnetic order is undecided, since the lowest states are too close to rank with confidence.", "Without a U, the gap in r²SCAN of a compound with moments on an open d shell can be several times too narrow."], "on_the_method": {"known_error": "We have no test on magnets or on bands as narrow as its electrons' and holes', whose masses depend strongly on the functional, and whose real carriers often hop as small polarons."}}, "run_times": {"this_property": ["r²SCAN single point with band energies, 5 runs (11 atoms, 180 k-points, spin-polarised): from 28 s (bands at 76 k-points) to 79 s (bands at 320 k-points) on 16 vCPUs (Intel Xeon), summing to 3.9 min.", "BoltzTraP2, band interpolation and Boltzmann transport (11 atoms, 5 bands, 148 irreducible k-points): 7 s on 4 vCPUs (Intel Xeon).", "Together these used 63 vCPU-minutes."]}}